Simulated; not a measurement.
{"formula": "Rb4P2O7", "space_group": "P6_3/mmc", "property": "band gap", "method": {"name": "HSE06, without phonons or spin–orbit coupling, but for the values that name the coupling", "program": "dft", "known_error": "In our tests on crystals other than halides to which it gave 4 to 6 eV, HSE06 missed 14 measured band gaps by 0.4 eV on average, nearly always too narrow, and 28 edges of absorption by as much, either way."}, "caution": "The crystal's structure or ground state is in some doubt; see the notes after the results.", "values": {"band_gap_eV": 5.35, "gap_type": "direct", "valence_top_at": "Γ", "conduction_bottom_at": "Γ", "least_direct_gap_eV": 5.35, "band_gap_with_spin_orbit_eV": 5.35}, "structure": {"cell": {"a": 6.154, "c": 15.254}, "sites": [["Rb", "2a", 0, 0, 0], ["Rb", "2b", 0, 0, 0.25], ["Rb", "4f", "1/3", "2/3", 0.5812], ["P", "4f", "1/3", "2/3", 0.1443], ["O", "2c", "1/3", "2/3", 0.25], ["O", "12k", 0.1963, 0.3926, 0.1162]], "relaxed_in": "r²SCAN", "starting_structure": "a guess, made by putting other elements into another crystal's structure, and relaxing or resizing it with learned potentials"}, "ground_state": {"method": "r²SCAN", "program": "dft", "energy_above_hull_meV_per_atom": 0, "band_gap_eV": 4.37, "magnetic_order": "none"}, "notes_on_the_results": {"notes": ["Spin–orbit coupling doesn't change the gap in r²SCAN on this structure, and so is taken not to change HSE06's.", "The remaining notes are on the crystal's structure and ground state.", "Learned potentials relaxed some other structures of this formula and put them higher, and DFT didn't calculate them, so one may still be lower."]}, "run_times": {"this_property": ["HSE06 single point with band energies (26 atoms, 18 k-points, bands at 2 k-points): 19 s on 16 vCPUs (AMD EPYC).", "r²SCAN+SOC single point with band energies (26 atoms, 32 k-points, with a search for the band edges over many further k-points): 16 s on 16 vCPUs (AMD EPYC).", "Together these used 9.3 vCPU-minutes.", "Of these, the runs added for a study of the band edges with spin–orbit coupling (methods run: r²SCAN+SOC) used 4.3 vCPU-minutes.", "A calculation may also rest on runs that weren't added for it."]}}